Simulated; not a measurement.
{"material": "P6₃/mmc InSe(0001) on P-4m2 AlGaAs₂(100) [zincblende (110)]", "family": "junctions of semiconductors and insulators", "design": {"substrate": "AlGaAs2", "film": "InSe", "fit": 1}, "method": "One abrupt interface between two stoichiometric slabs in vacuum, at 0 K, with the film strained to the substrate. Indices are on the axes of each space group's standard setting. Each crystal was relaxed beforehand in r²SCAN+rVV10 in VASP. The learned potential PET-MAD ranked its faces and endings, and with D3 chose the arrangement, and but for magnetic metals and some other magnets set the film's thinning and inner displacements and each slab's far face, which DFT holds as they are. r²SCAN+rVV10 in our DFT code (PAW, 480 eV, dipole correction) relaxed up to 6 Å on each side of the interface, and the same atoms of each slab alone, for up to three pairs of endings. The values are those of the pair with the highest work of separation less the cost of its two cuts, which is the potential's less what the bare slabs gain in DFT. Band edges are those of the unstrained bulk crystals in HSE06, plus any spin–orbit shift from r²SCAN in VASP, lined up by the atoms' potentials in each slab's middle, and followed to the interface along any field there.", "check_against_measurements": {"summary": "The valence offsets were compared with published measurements on 103 pairs, whatever face was measured, and the conduction offsets on 40, many of them derived from measured gaps. They were 0.91 and 0.93 eV off (root mean square). Half of the valence offsets were within 0.38 eV, but 19 missed by over 1 eV, and the worst by 3.9 eV. Sorted afterwards, those with a face that is said to be made neutral by a partly filled plane, or with a warning of a field, did no better than predicting no change, and those with a gap of over 6 eV were about 1.2 eV off. The work and the dipole are unchecked. About a fifth of the library was added after this comparison: most of its magnets, ordered alloys and semimetals, every crystal of over 24 atoms, and those with Pr, Nd or a noble gas.", "properties": {"valence offset": {"bar": "missed, with a mean error in a change of 0.92 eV, against a bar of 0.35 and 1.76 for predicting no change", "least_change_taken_as_resolved": "0.95 eV"}, "conduction offset": {"bar": "missed, with a mean error in a change of 0.70 eV, against a bar of 0.35 and 1.42 for predicting no change", "least_change_taken_as_resolved": "0.95 eV"}}}, "warnings": ["Under this face, AlGaAs₂'s ordered cell has planes with unlike shares of Ga and Al, where a random alloy's are alike. So its bare levels and the values belong to this ordering and ending, and needn't be the alloy's.", "AlGaAs₂ is a small ordered cell, which stands for a crystal whose mixed atoms are usually disordered. Its gap and band edges may differ from a random one's by a few tenths of an eV.", "Nothing tests how far the two crystals would react in time, or whether this interface could be grown. Other faces, endings or oxygen contents can give very different values."], "substrate": {"formula": "AlGaAs2", "space_group": "P-4m2", "lattice_lengths_A": [3.996, 3.996, 5.672], "face": "(100)", "cells_in_the_ending": 1, "outer_planes_before_relaxing": "AlAs, GaAs at 2.0 Å", "on_the_relaxed_bare_face": "each element's outermost atom lies at a depth of 0.0 Å for As, 0.7 Å for Al and 2.1 Å for Ga", "hse06_gap_eV": 1.75, "r2scan_rvv10_gap_without_spin_orbit_coupling_eV": 1.46, "spin_orbit_coupling_included": true, "bare_ionisation_energy_eV": 5.41, "bare_electron_affinity_eV": 3.66}, "film": {"formula": "InSe", "space_group": "P6_3/mmc", "lattice_lengths_A": [4.026, 4.026, 16.911], "face": "(0001)", "cells_in_the_ending": 1, "outer_planes_before_relaxing": "Se, In at 1.3 Å", "on_the_relaxed_bare_face": "each element's outermost atom lies at a depth of 0.0 Å for Se and 1.3 Å for In", "note": "The lattice lengths are the unstrained crystal's, and the bare levels the strained film's.", "hse06_gap_eV": 1.12, "r2scan_rvv10_gap_without_spin_orbit_coupling_eV": 0.81, "spin_orbit_coupling_included": true, "bare_ionisation_energy_eV": 5.67, "bare_electron_affinity_eV": 4.55}, "fit": "10 cells of InSe(0001) on 6 of AlGaAs₂(100), with [1-100] along [011], in 136.0 Å² and 264 atoms; the film is strained by −0.5% and −2.6% in the plane and +1.1% along its normal", "values": {"valence_offset_eV": -0.26, "conduction_offset_eV": -0.89, "work_of_separation_J_per_m2": 0.2, "shortest_distance_across_A": 3.45, "interface_dipole_eV": -0.0, "alignment": "staggered (type II), with the lower conduction edge in InSe and the higher valence edge in AlGaAs₂"}, "standard_errors": {"valence_offset_eV": 0.07, "conduction_offset_eV": 0.07, "interface_dipole_eV": 0.02, "shortest_distance_across_A": 0.04}, "definitions": {"valence_offset_eV": "The film's valence edge less the substrate's.", "conduction_offset_eV": "The film's conduction edge less the substrate's.", "work_of_separation_J_per_m2": "The energy to part the interface into two relaxed slabs, with the film still strained.", "shortest_distance_across_A": "The shortest distance between an atom of the substrate and one of the film.", "interface_dipole_eV": "How far joining raises the film's levels against the substrate's, from where a common vacuum level puts them.", "standard_errors": "Rough allowances for tied endings, a field in a slab, charge in r²SCAN's bands or a semimetal's gap on the k-mesh. They aren't statistical, and leave out the method's own error."}, "search": ["the learned potential PET-MAD, with D3's dispersion, relaxed 32 placings of 2 pairs of endings, and has a work of separation of 0.18 J/m² for this one", "AlGaAs₂ ends, before relaxing and in one cell of its face, in AlAs, GaAs at 2.0 Å", "InSe ends, before relaxing and in one cell of its face, in Se, In at 1.3 Å", "AlGaAs₂'s indices are on its ordered cell's axes, and its (100) is the (110) face of its parent zincblende"], "other_endings": ["in the same DFT with AlGaAs₂ ending in GaAs, AlAs at 2.0 Å, which ranks 0.01 J/m² behind: valence offset −0.12 eV, conduction offset −0.75 eV, dipole +0.04 eV and work of separation 0.19 J/m², with a bare ionisation energy of 5.51 eV for AlGaAs₂ and Se–As nearest across (its joined cell's furthest atom, of Ga, moved 0.62 Å)", "another pair of endings ties with the first, in this ranking or in the potential's alone, so its values could have come first"], "bonding": "shortest distance across 3.45 Å (Se–As, the film's atom first); contacts within 1.17 times their covalent radii and 0.7 Å of both atoms' shortest: none", "structure": {"cell_A": [[3.996, 5.672, 0.0], [-15.984, 11.344, 0.0], [0.0, 0.0, 61.44]], "symbols": "Ga As Al As Ga As Al As Ga As Al As Ga As Al As Ga As Al As Ga As Al As Ga As Al As Ga As Al As Ga As Al As Ga As Al As Ga As Al As Ga As Al As Ga As Al As Ga As Al As Ga As Al As Ga As Al As Ga As Al As Ga As Al As Ga As Al As Ga As Al As Ga As Al As Ga As Al As Ga As Al As Ga As Al As Ga As Al As Ga As Al As Ga As Al As Ga As Al As Ga As Al As Ga As Al As Ga As Al As Ga As Al As Ga As Al As Ga As Al As Ga As Al As Ga As Al As Se In In Se Se In In Se Se In In Se Se In In Se Se In In Se Se In In Se Se In In Se Se In In Se Se In In Se Se In In Se Se In In Se Se In In Se Se In In Se Se In In Se Se In In Se Se In In Se Se In In Se Se In In Se Se In In Se Se In In Se Se In In Se Se In In Se Se In In Se Se In In Se Se In In Se Se In In Se Se In In Se Se In In Se Se In In Se Se In In Se", "substrate_atoms": 144, "positions_from_the_learned_potential_A": [[-11.99, 10.93, 7.32], [-9.99, 15.43, 6.63], [-9.99, 14.19, 8.76], [-11.99, 12.78, 8.88], [-11.98, 11.33, 10.87], [-9.99, 15.56, 10.83], [-9.99, 14.18, 12.85], [-11.99, 12.76, 12.85], [-11.99, 11.34, 14.85], [-9.99, 15.59, 14.85], [-9.99, 14.18, 16.85], [-11.99, 12.76, 16.85], [-11.99, 11.34, 18.85], [-9.99, 15.59, 18.85], [-9.99, 14.18, 20.84], [-11.99, 12.76, 20.84], [-11.99, 11.34, 22.84], [-9.99, 15.59, 22.84], [-9.99, 14.17, 24.82], [-12.0, 12.75, 24.84], [-12.0, 11.36, 26.89], [-10.01, 15.6, 26.83], [-10.0, 13.76, 28.41], [-12.0, 12.55, 29.05], [-4.0, 10.93, 7.32], [-6.0, 9.75, 6.63], [-5.99, 8.52, 8.76], [-7.99, 7.1, 8.88], [-3.99, 11.33, 10.87], [-5.99, 9.89, 10.83], [-5.99, 8.51, 12.85], [-7.99, 7.09, 12.85], [-7.99, 5.67, 14.85], [-5.99, 9.92, 14.85], [-5.99, 8.51, 16.85], [-7.99, 7.09, 16.85], [-7.99, 5.67, 18.85], [-5.99, 9.92, 18.85], [-5.99, 8.51, 20.84], [-7.99, 7.09, 20.84], [-7.99, 5.67, 22.84], [-5.99, 9.92, 22.84], [-6.0, 8.5, 24.83], [-7.99, 7.08, 24.85], [-7.98, 5.7, 26.91], [-5.99, 9.94, 26.84], [-5.98, 8.11, 28.43], [-7.98, 6.91, 29.06], [-7.99, 10.93, 7.32], [-9.99, 9.75, 6.63], [-9.99, 8.52, 8.76], [-7.99, 12.78, 8.88], [-7.99, 11.33, 10.87], [-9.99, 9.89, 10.83], [-9.99, 8.51, 12.85], [-7.99, 12.76, 12.85], [-7.99, 11.34, 14.85], [-9.99, 9.92, 14.85], [-9.99, 8.51, 16.85], [-7.99, 12.76, 16.85], [-7.99, 11.34, 18.85], [-9.99, 9.92, 18.85], [-9.99, 8.51, 20.84], [-7.99, 12.76, 20.84], [-7.99, 11.34, 22.84], [-9.99, 9.92, 22.84], [-9.99, 8.5, 24.83], [-7.99, 12.75, 24.86], [-7.98, 11.38, 26.93], [-9.98, 9.94, 26.83], [-9.98, 8.11, 28.41], [-7.99, 12.61, 29.07], [-4.0, 5.25, 7.32], [-2.0, 9.75, 6.63], [-2.0, 8.52, 8.76], [-4.0, 7.1, 8.88], [-3.99, 5.65, 10.87], [-2.0, 9.89, 10.83], [-2.0, 8.51, 12.85], [-4.0, 7.09, 12.85], [-4.0, 5.67, 14.85], [-2.0, 9.92, 14.85], [-2.0, 8.51, 16.85], [-4.0, 7.09, 16.85], [-4.0, 5.67, 18.85], [-2.0, 9.92, 18.85], [-2.0, 8.51, 20.84], [-4.0, 7.09, 20.84], [-4.0, 5.67, 22.84], [-2.0, 9.92, 22.84], [-2.0, 8.5, 24.83], [-4.0, 7.08, 24.86], [-4.0, 5.7, 26.93], [-2.0, 9.92, 26.83], [-2.0, 8.1, 28.43], [-4.0, 6.9, 29.08], [-11.99, 16.6, 7.32], [1.99, 4.08, 6.63], [2.0, 2.85, 8.76], [-0.0, 1.43, 8.88], [-11.98, 17.0, 10.87], [2.0, 4.22, 10.83], [2.0, 2.84, 12.85], [-0.0, 1.42, 12.85], [0.0, 0.0, 14.85], [2.0, 4.25, 14.85], [2.0, 2.84, 16.85], [-0.0, 1.42, 16.85], [0.0, 0.0, 18.85], [2.0, 4.25, 18.85], [2.0, 2.84, 20.84], [-0.0, 1.42, 20.84], [0.0, 0.0, 22.84], [2.0, 4.25, 22.84], [1.99, 2.83, 24.83], [-0.01, 1.41, 24.85], [-0.01, 0.03, 26.91], [1.99, 4.26, 26.83], [-13.99, 13.77, 28.41], [-0.02, 1.26, 29.05], [-0.0, 5.25, 7.32], [-2.0, 4.08, 6.63], [-2.0, 2.85, 8.76], [-0.0, 7.1, 8.88], [0.0, 5.65, 10.87], [-2.0, 4.22, 10.83], [-2.0, 2.84, 12.85], [-0.0, 7.09, 12.85], [-0.0, 5.67, 14.85], [-2.0, 4.25, 14.85], [-2.0, 2.84, 16.85], [-0.0, 7.09, 16.85], [-0.0, 5.67, 18.85], [-2.0, 4.25, 18.85], [-2.0, 2.84, 20.84], [-0.0, 7.09, 20.84], [-0.0, 5.67, 22.84], [-2.0, 4.25, 22.84], [-2.01, 2.83, 24.83], [-0.0, 7.07, 24.86], [-0.01, 5.69, 26.93], [-2.01, 4.26, 26.83], [-2.03, 2.43, 28.42], [-0.02, 6.9, 29.09], [-8.99, 7.09, 54.81], [-6.71, 6.91, 53.51], [-6.71, 6.91, 50.72], [-8.99, 7.09, 49.42], [-6.71, 6.92, 46.26], [-8.98, 7.09, 44.96], [-8.98, 7.09, 42.17], [-6.71, 6.92, 40.87], [-8.99, 7.09, 37.71], [-6.7, 6.92, 36.4], [-6.71, 6.91, 33.6], [-9.03, 7.09, 32.37], [-5.79, 4.82, 54.81], [-3.52, 4.64, 53.51], [-3.51, 4.64, 50.72], [-5.79, 4.82, 49.42], [-3.51, 4.65, 46.26], [-5.79, 4.82, 44.96], [-5.79, 4.82, 42.17], [-3.51, 4.65, 40.87], [-5.79, 4.82, 37.71], [-3.51, 4.65, 36.41], [-3.52, 4.65, 33.61], [-5.79, 4.82, 32.28], [-5.39, 8.79, 54.81], [-3.12, 8.61, 53.51], [-3.11, 8.61, 50.72], [-5.39, 8.79, 49.42], [-3.11, 8.62, 46.26], [-5.39, 8.79, 44.96], [-5.39, 8.79, 42.17], [-3.11, 8.62, 40.87], [-5.39, 8.79, 37.71], [-3.11, 8.62, 36.41], [-3.12, 8.63, 33.6], [-5.4, 8.79, 32.28], [-2.6, 2.55, 54.81], [-0.32, 2.37, 53.51], [-0.32, 2.37, 50.72], [-2.59, 2.55, 49.42], [-0.31, 2.38, 46.26], [-2.59, 2.55, 44.96], [-2.59, 2.56, 42.17], [-0.31, 2.38, 40.87], [-2.59, 2.56, 37.71], [-0.31, 2.38, 36.41], [-0.28, 2.4, 33.62], [-2.55, 2.58, 32.31], [-2.2, 6.52, 54.81], [0.08, 6.34, 53.51], [0.08, 6.34, 50.72], [-2.19, 6.52, 49.42], [0.09, 6.35, 46.26], [-2.19, 6.52, 44.96], [-2.19, 6.53, 42.17], [0.09, 6.35, 40.87], [-2.19, 6.53, 37.71], [0.09, 6.35, 36.4], [0.11, 6.35, 33.6], [-2.17, 6.53, 32.33], [-15.38, 11.63, 54.81], [-13.11, 11.45, 53.51], [-13.1, 11.45, 50.72], [-15.38, 11.63, 49.42], [-13.1, 11.45, 46.26], [-15.38, 11.63, 44.96], [-15.38, 11.63, 42.17], [-13.1, 11.45, 40.87], [-15.38, 11.63, 37.71], [-13.1, 11.45, 36.42], [-13.08, 11.44, 33.65], [-15.35, 11.63, 32.36], [1.0, 4.25, 54.81], [-12.71, 15.42, 53.51], [-12.7, 15.42, 50.72], [1.0, 4.25, 49.42], [-12.7, 15.42, 46.26], [1.01, 4.26, 44.96], [1.01, 4.26, 42.17], [-12.7, 15.42, 40.87], [1.0, 4.26, 37.71], [-12.71, 15.43, 36.43], [-12.7, 15.45, 33.67], [1.05, 4.26, 32.29], [-12.19, 9.36, 54.81], [-9.91, 9.18, 53.51], [-9.91, 9.18, 50.72], [-12.18, 9.36, 49.42], [-9.9, 9.19, 46.26], [-12.18, 9.36, 44.96], [-12.18, 9.36, 42.17], [-9.9, 9.19, 40.87], [-12.18, 9.36, 37.71], [-9.91, 9.19, 36.43], [-9.93, 9.19, 33.66], [-12.18, 9.37, 32.3], [-11.79, 13.33, 54.81], [-9.51, 13.15, 53.51], [-9.51, 13.15, 50.72], [-11.78, 13.33, 49.42], [-9.5, 13.16, 46.26], [-11.78, 13.33, 44.96], [-11.78, 13.33, 42.17], [-9.5, 13.16, 40.87], [-11.78, 13.33, 37.71], [-9.5, 13.16, 36.42], [-9.47, 13.16, 33.63], [-11.77, 13.36, 32.39], [-8.59, 11.06, 54.81], [-6.31, 10.88, 53.51], [-6.31, 10.88, 50.72], [-8.59, 11.06, 49.42], [-6.31, 10.89, 46.26], [-8.58, 11.06, 44.96], [-8.58, 11.06, 42.17], [-6.31, 10.89, 40.87], [-8.59, 11.06, 37.71], [-6.31, 10.88, 36.42], [-6.34, 10.86, 33.63], [-8.61, 11.03, 32.33]], "relaxed_positions_A": [[-11.99, 10.93, 7.32], [-9.99, 15.43, 6.63], [-9.99, 14.19, 8.76], [-11.99, 12.78, 8.88], [-11.98, 11.33, 10.87], [-9.99, 15.56, 10.83], [-9.99, 14.18, 12.85], [-11.99, 12.76, 12.85], [-11.99, 11.34, 14.85], [-9.99, 15.59, 14.85], [-9.99, 14.18, 16.85], [-11.99, 12.76, 16.85], [-11.99, 11.34, 18.85], [-9.99, 15.59, 18.85], [-9.99, 14.18, 20.84], [-11.99, 12.76, 20.84], [-11.99, 11.34, 22.84], [-9.99, 15.59, 22.84], [-9.99, 14.17, 24.83], [-11.99, 12.74, 24.85], [-11.99, 11.36, 26.89], [-10.0, 15.6, 26.84], [-9.99, 13.77, 28.42], [-11.99, 12.56, 29.04], [-4.0, 10.93, 7.32], [-6.0, 9.75, 6.63], [-5.99, 8.52, 8.76], [-7.99, 7.1, 8.88], [-3.99, 11.33, 10.87], [-5.99, 9.89, 10.83], [-5.99, 8.51, 12.85], [-7.99, 7.09, 12.85], [-7.99, 5.67, 14.85], [-5.99, 9.92, 14.85], [-5.99, 8.51, 16.85], [-7.99, 7.09, 16.85], [-7.99, 5.67, 18.85], [-5.99, 9.92, 18.85], [-5.99, 8.51, 20.84], [-7.99, 7.09, 20.84], [-7.99, 5.67, 22.84], [-5.99, 9.92, 22.84], [-5.99, 8.51, 24.83], [-7.99, 7.07, 24.85], [-7.98, 5.7, 26.9], [-5.99, 9.94, 26.85], [-5.98, 8.11, 28.44], [-7.98, 6.91, 29.05], [-7.99, 10.93, 7.32], [-9.99, 9.75, 6.63], [-9.99, 8.52, 8.76], [-7.99, 12.78, 8.88], [-7.99, 11.33, 10.87], [-9.99, 9.89, 10.83], [-9.99, 8.51, 12.85], [-7.99, 12.76, 12.85], [-7.99, 11.34, 14.85], [-9.99, 9.92, 14.85], [-9.99, 8.51, 16.85], [-7.99, 12.76, 16.85], [-7.99, 11.34, 18.85], [-9.99, 9.92, 18.85], [-9.99, 8.51, 20.84], [-7.99, 12.76, 20.84], [-7.99, 11.34, 22.84], [-9.99, 9.92, 22.84], [-9.99, 8.5, 24.83], [-7.99, 12.74, 24.86], [-7.98, 11.37, 26.92], [-9.98, 9.94, 26.83], [-9.98, 8.11, 28.42], [-7.98, 12.6, 29.07], [-4.0, 5.25, 7.32], [-2.0, 9.75, 6.63], [-2.0, 8.52, 8.76], [-4.0, 7.1, 8.88], [-3.99, 5.65, 10.87], [-2.0, 9.89, 10.83], [-2.0, 8.51, 12.85], [-4.0, 7.09, 12.85], [-4.0, 5.67, 14.85], [-2.0, 9.92, 14.85], [-2.0, 8.51, 16.85], [-4.0, 7.09, 16.85], [-4.0, 5.67, 18.85], [-2.0, 9.92, 18.85], [-2.0, 8.51, 20.84], [-4.0, 7.09, 20.84], [-4.0, 5.67, 22.84], [-2.0, 9.92, 22.84], [-2.0, 8.5, 24.83], [-4.0, 7.07, 24.86], [-4.0, 5.7, 26.92], [-1.99, 9.93, 26.84], [-2.0, 8.1, 28.44], [-4.0, 6.9, 29.08], [-11.99, 16.6, 7.32], [1.99, 4.08, 6.63], [2.0, 2.85, 8.76], [-0.0, 1.43, 8.88], [-11.98, 17.0, 10.87], [2.0, 4.22, 10.83], [2.0, 2.84, 12.85], [0.0, 1.42, 12.85], [0.0, 0.0, 14.85], [2.0, 4.25, 14.85], [2.0, 2.84, 16.85], [0.0, 1.42, 16.85], [0.0, 0.0, 18.85], [2.0, 4.25, 18.85], [2.0, 2.84, 20.84], [0.0, 1.42, 20.84], [0.0, 0.0, 22.84], [2.0, 4.25, 22.84], [1.99, 2.83, 24.83], [-0.0, 1.4, 24.85], [-0.01, 0.03, 26.91], [1.99, 4.26, 26.84], [-13.99, 13.77, 28.42], [-0.02, 1.25, 29.05], [-0.0, 5.25, 7.32], [-2.0, 4.08, 6.63], [-2.0, 2.85, 8.76], [-0.0, 7.1, 8.88], [0.0, 5.65, 10.87], [-2.0, 4.22, 10.83], [-2.0, 2.84, 12.85], [0.0, 7.09, 12.85], [0.0, 5.67, 14.85], [-2.0, 4.25, 14.85], [-2.0, 2.84, 16.85], [0.0, 7.09, 16.85], [0.0, 5.67, 18.85], [-2.0, 4.25, 18.85], [-2.0, 2.84, 20.84], [0.0, 7.09, 20.84], [0.0, 5.67, 22.84], [-2.0, 4.25, 22.84], [-2.0, 2.83, 24.83], [-0.0, 7.07, 24.86], [-0.01, 5.69, 26.93], [-2.01, 4.26, 26.84], [-2.02, 2.44, 28.44], [-0.01, 6.9, 29.08], [-8.99, 7.09, 54.81], [-6.71, 6.91, 53.51], [-6.7, 6.91, 50.72], [-8.98, 7.09, 49.42], [-6.7, 6.92, 46.26], [-8.98, 7.09, 44.96], [-8.98, 7.09, 42.17], [-6.7, 6.92, 40.87], [-8.98, 7.09, 37.71], [-6.7, 6.92, 36.4], [-6.71, 6.9, 33.6], [-9.03, 7.09, 32.38], [-5.79, 4.82, 54.81], [-3.51, 4.64, 53.51], [-3.51, 4.64, 50.72], [-5.79, 4.82, 49.42], [-3.5, 4.65, 46.26], [-5.78, 4.82, 44.96], [-5.78, 4.82, 42.17], [-3.5, 4.65, 40.87], [-5.78, 4.82, 37.71], [-3.51, 4.65, 36.41], [-3.52, 4.66, 33.62], [-5.79, 4.81, 32.28], [-5.39, 8.79, 54.81], [-3.11, 8.61, 53.51], [-3.11, 8.61, 50.72], [-5.39, 8.79, 49.42], [-3.1, 8.62, 46.26], [-5.38, 8.79, 44.96], [-5.38, 8.8, 42.17], [-3.1, 8.62, 40.87], [-5.39, 8.79, 37.71], [-3.11, 8.62, 36.41], [-3.12, 8.62, 33.61], [-5.4, 8.79, 32.3], [-2.59, 2.55, 54.81], [-0.31, 2.38, 53.51], [-0.31, 2.37, 50.72], [-2.59, 2.55, 49.42], [-0.31, 2.38, 46.26], [-2.58, 2.56, 44.96], [-2.59, 2.56, 42.17], [-0.31, 2.38, 40.87], [-2.59, 2.56, 37.71], [-0.31, 2.38, 36.41], [-0.28, 2.4, 33.63], [-2.56, 2.58, 32.31], [-2.19, 6.52, 54.81], [0.09, 6.35, 53.51], [0.09, 6.35, 50.72], [-2.19, 6.52, 49.42], [0.09, 6.35, 46.26], [-2.18, 6.53, 44.96], [-2.19, 6.53, 42.17], [0.09, 6.35, 40.87], [-2.19, 6.53, 37.71], [0.09, 6.35, 36.4], [0.11, 6.35, 33.6], [-2.18, 6.53, 32.33], [-15.38, 11.63, 54.81], [-13.1, 11.45, 53.51], [-13.1, 11.45, 50.72], [-15.38, 11.63, 49.42], [-13.09, 11.45, 46.26], [-15.37, 11.63, 44.96], [-15.37, 11.63, 42.17], [-13.09, 11.45, 40.87], [-15.37, 11.63, 37.71], [-13.09, 11.45, 36.42], [-13.08, 11.44, 33.65], [-15.35, 11.62, 32.37], [1.0, 4.25, 54.81], [-12.7, 15.42, 53.51], [-12.7, 15.42, 50.72], [1.01, 4.25, 49.42], [-12.69, 15.43, 46.26], [1.01, 4.26, 44.96], [1.01, 4.26, 42.17], [-12.69, 15.43, 40.87], [1.01, 4.26, 37.71], [-12.7, 15.43, 36.43], [-12.7, 15.45, 33.67], [1.04, 4.26, 32.29], [-12.18, 9.36, 54.81], [-9.9, 9.18, 53.51], [-9.9, 9.18, 50.72], [-12.18, 9.36, 49.42], [-9.9, 9.19, 46.26], [-12.17, 9.36, 44.96], [-12.18, 9.36, 42.17], [-9.9, 9.19, 40.87], [-12.18, 9.36, 37.71], [-9.91, 9.19, 36.43], [-9.93, 9.19, 33.67], [-12.18, 9.36, 32.31], [-11.78, 13.33, 54.81], [-9.5, 13.15, 53.51], [-9.5, 13.15, 50.72], [-11.78, 13.33, 49.42], [-9.5, 13.16, 46.26], [-11.77, 13.33, 44.96], [-11.78, 13.33, 42.17], [-9.5, 13.16, 40.87], [-11.78, 13.33, 37.71], [-9.5, 13.16, 36.42], [-9.48, 13.16, 33.64], [-11.77, 13.36, 32.39], [-8.59, 11.06, 54.81], [-6.31, 10.88, 53.51], [-6.31, 10.88, 50.72], [-8.58, 11.06, 49.42], [-6.3, 10.89, 46.26], [-8.58, 11.06, 44.96], [-8.58, 11.06, 42.17], [-6.3, 10.89, 40.87], [-8.58, 11.06, 37.71], [-6.31, 10.88, 36.42], [-6.34, 10.86, 33.64], [-8.61, 11.04, 32.34]], "largest_force_eV_per_A": 0.012}, "run_times": ["structure search with the learned potential PET-MAD and D3 (264 atoms): 589 s on 16 vCPUs (AMD EPYC).", "r²SCAN+rVV10 potentials and edges of a bulk crystal in our DFT code, 2 runs (4 to 8 atoms): 7 to 8 s each on 16 vCPUs (Intel Xeon).", "HSE06 band edges of a bulk crystal in our DFT code, 2 runs (4 to 8 atoms): 9 to 14 s each on 16 vCPUs (AMD EPYC, Intel Xeon).", "r²SCAN+rVV10 relaxation of a slab in our DFT code, 5 runs (120 to 264 atoms): 85 to 2,561 s each on 16 vCPUs (AMD EPYC, Intel Xeon).", "r²SCAN+rVV10 single point of a slab in our DFT code, 2 runs (264 atoms): 396 to 722 s each on 60 vCPUs (Intel Xeon).", "r²SCAN+rVV10 single point of a slab in our DFT code, 3 runs (120 to 144 atoms): 121 to 208 s each on 16 vCPUs (AMD EPYC, Intel Xeon)."]}